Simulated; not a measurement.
{"series": "Wet etching by OH⁻, with 3 further water molecules: Sn(OH)–OSn(OH)₂CH₃, with OH or CH₃ on the centre", "what_changes": "the number of CH₃ groups on the centre", "about": "These values are gathered from the members' own records, and the series may have further members that aren't given here. A pair of members is compared in the methods that have both. The methods disagree on it if two put it in opposite orders, each by more than any stated margin, and it's otherwise too close to tell if one is within that margin. Signs are counted likewise. A percentage is null where the mean size is within the margin. Agreement between methods doesn't show that they're right.", "quantities": [{"quantity": "the free-energy barrier at 25 °C, in kJ/mol, as the largest rise from the separate reactants, their complex or an intermediate", "methods_and_checks": ["Each cluster is a free molecule, whose name gives the bond that breaks after a dash, or as atoms 1 and 2 of its SMILES, and one step's rate isn't a film's etch rate. The functionals' values are def2-TZVPD single points by PySCF 2.15.1, in SMD water unless another continuum is named, on B3LYP-D4's structures, which a learned potential proposed, and with B3LYP-D4's vibrations. Any CCSD(T) is Psi4 1.11's DLPNO, with MP2's correction to the basis limit and ωB97M-V's solvation. The separate reactants are the cluster alone, and the etchant with its waters, each at 1 mol/L but for water, which is pure. Every method's barrier is along the path whose top is the lowest found by ωB97M-V, though it may start from a minimum beside that path, and every method's highest free energy is on that same path, which needn't be the lowest by the other methods. These calculations missed their check against measurements. ωB97M-V's barriers are 13 kJ/mol (17%) off on average for molecules in water, and order 49 of 53 clearly different pairs rightly, but its differences are about as far off as the measured ones are large. Against films' etch rates it's 27 kJ/mol (30%) off for Si, Ge and their compounds, and 44 (54%) too low for metals' oxides. It orders only 24 of 35 clear pairs of films rightly, and wrongly makes nitride faster than silica in dilute HF, and Ge slower than Si in H₂O₂.", "A metal starts with at most four neighbours here, fewer than it has in many solids, and so may react far more easily than its film. Its levels include its uptake of water, which is taken to be fast, so they aren't like for like with a nonmetal's. It can take up only the case's own few waters, which it shares with any second metal, so it may still have too few.", "Water's own path also runs in such a bath, so a barrier above water's doesn't mean that this etchant slows the step."], "members": [{"member": "Sn(OH)₃–OSn(OH)₂CH₃", "note": "Hydrolysis.", "ωB97M-V": 35.6, "PBE0-D3(BJ)": 32.9, "r²SCAN-D4": 35.0, "LC-ωPBE-D3(BJ)": 36.1, "ωB97M-V in C-PCM": 39.2}, {"member": "Sn(CH₃)(OH)₂–OSn(OH)₂CH₃", "note": "Hydrolysis. Its record lists a doubt.", "ωB97M-V": 33.6, "PBE0-D3(BJ)": 27.2, "r²SCAN-D4": 33.1, "LC-ωPBE-D3(BJ)": 29.8, "ωB97M-V in C-PCM": 39.2}, {"member": "Sn(CH₃)₂(OH)–OSn(OH)₂CH₃", "note": "Hydrolysis. Its record lists a doubt.", "ωB97M-V": 16.0, "PBE0-D3(BJ)": 11.0, "r²SCAN-D4": 15.3, "LC-ωPBE-D3(BJ)": 13.9, "ωB97M-V in C-PCM": 18.6}], "agreement": {"margin": 4.0, "all methods": {"on_each_member's_sign": {"agree": 3, "disagree": 0}, "on_each_pair's_order": {"agree": 2, "disagree": 0, "too_close_to_tell": 1}}, "PBE0-D3(BJ) against ωB97M-V": {"on_each_member's_sign": {"agree": 3, "disagree": 0}, "on_each_pair's_order": {"agree": 2, "disagree": 0, "too_close_to_tell": 1}, "mean_difference": -4.7, "mean_absolute_difference_as_percent_of_the_mean_size": 16.5, "mean_absolute_difference_in_changes_between_members_as_percent_of_their_mean_size": 18.9}, "r²SCAN-D4 against ωB97M-V": {"on_each_member's_sign": {"agree": 3, "disagree": 0}, "on_each_pair's_order": {"agree": 2, "disagree": 0, "too_close_to_tell": 1}, "mean_difference": -0.6, "mean_absolute_difference_as_percent_of_the_mean_size": 2.1, "mean_absolute_difference_in_changes_between_members_as_percent_of_their_mean_size": 1.0}, "LC-ωPBE-D3(BJ) against ωB97M-V": {"on_each_member's_sign": {"agree": 3, "disagree": 0}, "on_each_pair's_order": {"agree": 2, "disagree": 0, "too_close_to_tell": 1}, "mean_difference": -1.8, "mean_absolute_difference_as_percent_of_the_mean_size": 7.5, "mean_absolute_difference_in_changes_between_members_as_percent_of_their_mean_size": 21.9}, "ωB97M-V in C-PCM against ωB97M-V": {"on_each_member's_sign": {"agree": 3, "disagree": 0}, "on_each_pair's_order": {"agree": 2, "disagree": 0, "too_close_to_tell": 1}, "mean_difference": 3.93, "mean_absolute_difference_as_percent_of_the_mean_size": 13.8, "mean_absolute_difference_in_changes_between_members_as_percent_of_their_mean_size": 15.3}}}, {"quantity": "the path's highest free energy above the separate reactants at 25 °C, in kJ/mol", "methods_and_checks": ["Each cluster is a free molecule, whose name gives the bond that breaks after a dash, or as atoms 1 and 2 of its SMILES, and one step's rate isn't a film's etch rate. The functionals' values are def2-TZVPD single points by PySCF 2.15.1, in SMD water unless another continuum is named, on B3LYP-D4's structures, which a learned potential proposed, and with B3LYP-D4's vibrations. Any CCSD(T) is Psi4 1.11's DLPNO, with MP2's correction to the basis limit and ωB97M-V's solvation. The separate reactants are the cluster alone, and the etchant with its waters, each at 1 mol/L but for water, which is pure. Every method's barrier is along the path whose top is the lowest found by ωB97M-V, though it may start from a minimum beside that path, and every method's highest free energy is on that same path, which needn't be the lowest by the other methods. These calculations missed their check against measurements. ωB97M-V's barriers are 13 kJ/mol (17%) off on average for molecules in water, and order 49 of 53 clearly different pairs rightly, but its differences are about as far off as the measured ones are large. Against films' etch rates it's 27 kJ/mol (30%) off for Si, Ge and their compounds, and 44 (54%) too low for metals' oxides. It orders only 24 of 35 clear pairs of films rightly, and wrongly makes nitride faster than silica in dilute HF, and Ge slower than Si in H₂O₂.", "A metal starts with at most four neighbours here, fewer than it has in many solids, and so may react far more easily than its film. Its levels include its uptake of water, which is taken to be fast, so they aren't like for like with a nonmetal's. It can take up only the case's own few waters, which it shares with any second metal, so it may still have too few.", "Water's own path also runs in such a bath, so a barrier above water's doesn't mean that this etchant slows the step."], "members": [{"member": "Sn(OH)₃–OSn(OH)₂CH₃", "ωB97M-V": -66.0, "PBE0-D3(BJ)": -47.1, "r²SCAN-D4": -70.5, "LC-ωPBE-D3(BJ)": -54.9, "ωB97M-V in C-PCM": -77.4}, {"member": "Sn(CH₃)(OH)₂–OSn(OH)₂CH₃", "ωB97M-V": -26.2, "PBE0-D3(BJ)": -18.0, "r²SCAN-D4": -30.5, "LC-ωPBE-D3(BJ)": -21.8, "ωB97M-V in C-PCM": -37.9}, {"member": "Sn(CH₃)₂(OH)–OSn(OH)₂CH₃", "ωB97M-V": -17.3, "PBE0-D3(BJ)": -6.5, "r²SCAN-D4": -19.6, "LC-ωPBE-D3(BJ)": -9.1, "ωB97M-V in C-PCM": -26.8}], "agreement": {"margin": 4.0, "all methods": {"on_each_member's_sign": {"agree": 3, "disagree": 0}, "on_each_pair's_order": {"agree": 3, "disagree": 0}}, "PBE0-D3(BJ) against ωB97M-V": {"on_each_member's_sign": {"agree": 3, "disagree": 0}, "on_each_pair's_order": {"agree": 3, "disagree": 0}, "mean_difference": 12.6, "mean_absolute_difference_as_percent_of_the_mean_size": 34.6, "mean_absolute_difference_in_changes_between_members_as_percent_of_their_mean_size": 22.0}, "r²SCAN-D4 against ωB97M-V": {"on_each_member's_sign": {"agree": 3, "disagree": 0}, "on_each_pair's_order": {"agree": 3, "disagree": 0}, "mean_difference": -3.7, "mean_absolute_difference_as_percent_of_the_mean_size": 10.1, "mean_absolute_difference_in_changes_between_members_as_percent_of_their_mean_size": 4.5}, "LC-ωPBE-D3(BJ) against ωB97M-V": {"on_each_member's_sign": {"agree": 3, "disagree": 0}, "on_each_pair's_order": {"agree": 3, "disagree": 0}, "mean_difference": 7.9, "mean_absolute_difference_as_percent_of_the_mean_size": 21.6, "mean_absolute_difference_in_changes_between_members_as_percent_of_their_mean_size": 13.8}, "ωB97M-V in C-PCM against ωB97M-V": {"on_each_member's_sign": {"agree": 3, "disagree": 0}, "on_each_pair's_order": {"agree": 3, "disagree": 0}, "mean_difference": -10.9, "mean_absolute_difference_as_percent_of_the_mean_size": 29.8, "mean_absolute_difference_in_changes_between_members_as_percent_of_their_mean_size": 4.5}}}]}